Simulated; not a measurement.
{"property": "local vibrational modes of a defect", "host": "β-Ga₂O₃", "formula": "Ga2O3", "defect": "Li on a site of Ga", "symbol": "Li_Ga", "charge": "0", "space_group_of_the_host": "C2/m", "series": ["Local modes of an atom on a site of Ga in β-Ga₂O₃", "Local modes of Li_Ga in β-Ga₂O₃, by charge", "Local modes of Li_Ga(0) across hosts"], "method": "Every value is calculated by DFT, and not measured, in the plane-wave PAW program VASP 6.6.1, and is in the meta-GGA r²SCAN unless it's under another method's name. The cell has 80 sites, on the lattice of r²SCAN in our DFT code, with one mean-value k-point, a cutoff of 500 eV and the PAW files Ga_d_GW, Li_sv_GW and O_GW_new. Each run began with a rough one in PBEsol. The form and spin that it starts from were the lowest at this charge in HSE06, in a search of many sites, shapes and spins in our DFT code, on an earlier build, in which this charge is stable for some Fermi levels. That leaves out states whose carrier spreads into the host's bands. Such a search misses a lower form in about 4% of cases. r²SCAN relaxed that start, and moved the light atom (Li#1) by ±0.02 Å along three axes. The other force constants began as the perfect supercell's in r²SCAN, with guessed springs for new bonds. Those that a local mode needs were then calculated, by further moves along it, until at least 95% of it lay along calculated moves. That analysis is by our own code. To compare methods, the screened hybrid HSE06 and the GGAs PBEsol and RPBE were each set to relax the defect in that cell, and to move one light atom there along its stiffest axis. All keep that one lattice. Each method's own would change its values. There is no dispersion term, spin–orbit coupling, temperature or zero-point expansion of the lattice.", "lab_check": "For modes of heavier atoms, r²SCAN passed a check against 45 measured lines in semiconductors, with none in an oxide. It found no mode for one. Its harmonic values of the rest were 2.0% off on average and 9% at worst, and its changes between defects in one host were 8% off, with the right sign in 269 of the 270 that were over 3%. HSE06 was about 2% off, and PBEsol and RPBE 3 to 4% too low. Over both H and heavier atoms, 45 isotope shifts were 4.6% off. Most of the measured lines were read in abstracts, reviews and tables, and no mode in a gap of the host's bands was among them.", "known_error": "In 95 defects in oxides, nitrides and other crystals with wide gaps, a cell of about twice this size changed local modes by 0.5% on average and 2.6% at most, but for one that relaxed otherwise. A 2×2×2 k-mesh changed those of about 120 defects by 0.2% on average and 3% at most. Harder PAW files at 950 eV changed 115 defects' modes by 0.5% on average and 7% at most. Moving every atom changed three defects' by at most 0.2%. A mode near a band's edge can count as local in one cell and not in another, and one can be missed if it's weakly localised, above all in a gap, or if it lies mostly on a displaced neighbour. Under 1,000 cm⁻¹ HSE06's values, which come from its forces, are now and then rough. ", "definitions": "A local mode here lies outside the perfect crystal's phonon bands (over 1% above their top, or in a gap and 2.5% clear of them), and has at least 30% of its kinetic energy on the light atoms and their neighbours. The defect's other atoms may have modes of their own, which are given apart, and only where they were calculated and lie over 2% above the bands. The point group is that of the atoms within about 3 Å of the defect, to 0.05 Å. Modes that it makes degenerate are given as one, at their mean, since the cell's shape and its k-points can split them, and can lower the point group too. Wavenumbers are harmonic unless they're called anharmonic, and are for each element's commonest isotope. Whether a mode shows in infrared absorption or Raman scattering isn't calculated. A light atom's force constants and own wavenumbers are with every other atom held, along its three principal axes, and aren't lines of a spectrum. Its quartiles are those of the wavenumbers among which its kinetic energy along that axis is shared once all atoms move. Inside the host's bands these are rough, since they rest mostly on the perfect crystal's force constants, and are no sharp lines. A small v is a vacancy.", "notes": ["PBEsol has no values, as its electrons didn't keep one state with a gap."], "structure_in_r²SCAN": {"shape": "One Li lies on a 4-fold site of Ga, with 4 O at 1.86 to 1.93 Å.", "point_group": "Cs", "atoms_Å": {"Li#1": "0.000 0.000 0.000", "O#2": "-0.352 -0.004 -1.822", "O#3": "-1.276 -0.010 1.366", "O#4": "1.147 1.503 0.365", "O#5": "1.142 -1.510 0.370", "O#6": "0.596 1.522 2.840", "O#7": "0.588 -1.536 2.838"}, "largest_force_left_eV/Å": 0.004}, "electrons_in_r²SCAN": {"net_spin_μB": 2, "moments_in_the_atoms'_spheres_μB": {"O#2": 0.11, "O#4": 0.6, "O#5": 0.61, "O#6": 0.16, "O#7": 0.16}, "least_gap_within_one_spin_at_the_k_point_eV": 0.39, "energies_of_other_net_spins_above_it_unrelaxed_eV": {"0 μB, with every electron paired (opposed spins weren't tried, and may lie lower)": 0.81, "4 μB": 3.89}}, "top_of_the_host's_phonon_bands_in_r²SCAN": "809 cm⁻¹, from the force constants of a perfect cell of 170 sites. Those lack the long-range field of the longest longitudinal optical waves, which may lie higher, or in a gap. Without that field a gap among the optical bands can also close, and a mode in it then isn't listed.", "local_modes": "In r²SCAN none was found about Li#1, whose motion is shared among the host's own modes, or only weakly localised.", "light_atoms_in_r²SCAN": [{"atom": "Li#1", "neighbours_Å": {"O#2": 1.855, "O#3": 1.87, "O#4": 1.926, "O#5": 1.929}, "principal_axes": [{"axis": "0.38 0.02 -0.92", "force_constant_eV/Å²": 7.47, "own_wavenumber_cm⁻¹": 538, "quartiles_cm⁻¹": [410, 580, 610]}, {"axis": "0.02 -1.00 -0.01", "force_constant_eV/Å²": 5.78, "own_wavenumber_cm⁻¹": 473, "quartiles_cm⁻¹": [400, 470, 540]}, {"axis": "0.92 0.01 0.38", "force_constant_eV/Å²": 4.89, "own_wavenumber_cm⁻¹": 435, "quartiles_cm⁻¹": [340, 420, 530]}]}], "own_wavenumber_of_Li#1_along_its_stiffest_axis": {"by_method_cm⁻¹": {"r²SCAN": 538, "HSE06": 558, "RPBE": 547}, "methods'_range_as_%_of_their_mean": 3.7}, "bonds_by_method_Å": {"mean from Li#1 to O#2, O#3, O#4 and O#5": {"r²SCAN": 1.895, "HSE06": 1.906, "RPBE": 1.868}}, "host_crystal": {"primitive_cell_Å": ["0.0000 3.0398 0.0000", "-1.3888 0.0000 5.6410", "6.1283 -1.5199 0.0022"], "supercell_matrices": {"80 sites": [[-1, 1, -1], [2, 0, -1], [-3, -1, -1]]}}, "run_times": ["r²SCAN relaxation, force constants and local modes, in VASP, in the small cell (80 atoms): 2,944 s on 16 vCPUs (Intel Xeon).", "HSE06 relaxation and displacements, in VASP, in the small cell (80 atoms): 5,654 s on 32 vCPUs (AMD EPYC).", "PBEsol relaxation and displacements, in VASP, in the small cell (80 atoms): 1,757 s on 16 vCPUs (AMD EPYC).", "RPBE relaxation and displacements, in VASP, in the small cell (80 atoms): 1,400 s on 16 vCPUs (Intel Xeon).", "r²SCAN single point at another spin, in VASP, in the small cell, 2 runs (80 atoms): 271 to 274 s each on 16 vCPUs (AMD EPYC)."]}